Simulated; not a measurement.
{"series": "Wet etching by water, helped by H₂PO₄⁻, with 3 further water molecules: Si(OSiH₃)₂R–OSiH₃", "what_changes": "the group R on the centre", "about": "These values are gathered from the members' own records, and the series may have further members that aren't given here. A pair of members is compared in the methods that have both. The methods disagree on it if two put it in opposite orders, each by more than any stated margin, and it's otherwise too close to tell if one is within that margin. Signs are counted likewise. A percentage is null where the mean size is within the margin. Agreement between methods doesn't show that they're right.", "quantities": [{"quantity": "the free-energy barrier at 25 °C, in kJ/mol, as the largest rise from the separate reactants, their complex or an intermediate", "methods_and_checks": ["Each cluster is a free molecule, whose name gives the bond that breaks after a dash, or as atoms 1 and 2 of its SMILES, and one step's rate isn't a film's etch rate. The functionals' values are def2-TZVPD single points by PySCF 2.15.1, in SMD water unless another continuum is named, on B3LYP-D4's structures, which a learned potential proposed, and with B3LYP-D4's vibrations. Any CCSD(T) is Psi4 1.11's DLPNO, with MP2's correction to the basis limit and ωB97M-V's solvation. The separate reactants are the cluster alone, and the etchant with its waters, each at 1 mol/L but for water, which is pure. Every method's barrier is along the path whose top is the lowest found by ωB97M-V, though it may start from a minimum beside that path, and every method's highest free energy is on that same path, which needn't be the lowest by the other methods. These calculations missed their check against measurements. ωB97M-V's barriers are 13 kJ/mol (17%) off on average for molecules in water, and order 49 of 53 clearly different pairs rightly, but its differences are about as far off as the measured ones are large. Against films' etch rates it's 27 kJ/mol (30%) off for Si, Ge and their compounds, and 44 (54%) too low for metals' oxides. It orders only 24 of 35 clear pairs of films rightly, and wrongly makes nitride faster than silica in dilute HF, and Ge slower than Si in H₂O₂.", "Water's own path also runs in such a bath, so a barrier above water's doesn't mean that this etchant slows the step."], "members": [{"member": "Si(OSiH₃)₂(OH)–OSiH₃", "note": "Associative.", "ωB97M-V": 58.8, "ωB97M-V in C-PCM": 54.8}, {"member": "Si(OSiH₃)₂F–OSiH₃", "note": "Associative.", "ωB97M-V": 52.3, "PBE0-D3(BJ)": 55.8, "r²SCAN-D4": 51.5, "LC-ωPBE-D3(BJ)": 53.8, "ωB97M-V in C-PCM": 57.0}, {"member": "Si(OSiH₃)₂(CH₃)–OSiH₃", "note": "Associative.", "ωB97M-V": 84.6, "PBE0-D3(BJ)": 84.5, "r²SCAN-D4": 84.1, "LC-ωPBE-D3(BJ)": 81.1, "ωB97M-V in C-PCM": 82.0}]}, {"quantity": "the path's highest free energy above the separate reactants at 25 °C, in kJ/mol", "methods_and_checks": ["Each cluster is a free molecule, whose name gives the bond that breaks after a dash, or as atoms 1 and 2 of its SMILES, and one step's rate isn't a film's etch rate. The functionals' values are def2-TZVPD single points by PySCF 2.15.1, in SMD water unless another continuum is named, on B3LYP-D4's structures, which a learned potential proposed, and with B3LYP-D4's vibrations. Any CCSD(T) is Psi4 1.11's DLPNO, with MP2's correction to the basis limit and ωB97M-V's solvation. The separate reactants are the cluster alone, and the etchant with its waters, each at 1 mol/L but for water, which is pure. Every method's barrier is along the path whose top is the lowest found by ωB97M-V, though it may start from a minimum beside that path, and every method's highest free energy is on that same path, which needn't be the lowest by the other methods. These calculations missed their check against measurements. ωB97M-V's barriers are 13 kJ/mol (17%) off on average for molecules in water, and order 49 of 53 clearly different pairs rightly, but its differences are about as far off as the measured ones are large. Against films' etch rates it's 27 kJ/mol (30%) off for Si, Ge and their compounds, and 44 (54%) too low for metals' oxides. It orders only 24 of 35 clear pairs of films rightly, and wrongly makes nitride faster than silica in dilute HF, and Ge slower than Si in H₂O₂.", "Water's own path also runs in such a bath, so a barrier above water's doesn't mean that this etchant slows the step."], "members": [{"member": "Si(OSiH₃)₂(OH)–OSiH₃", "ωB97M-V": 58.8, "ωB97M-V in C-PCM": 54.8}, {"member": "Si(OSiH₃)₂F–OSiH₃", "ωB97M-V": 52.3, "PBE0-D3(BJ)": 55.8, "r²SCAN-D4": 51.5, "LC-ωPBE-D3(BJ)": 53.8, "ωB97M-V in C-PCM": 57.0}, {"member": "Si(OSiH₃)₂(CH₃)–OSiH₃", "ωB97M-V": 84.6, "PBE0-D3(BJ)": 84.5, "r²SCAN-D4": 84.1, "LC-ωPBE-D3(BJ)": 81.1, "ωB97M-V in C-PCM": 82.0}]}]}